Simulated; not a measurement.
{"subject": "Segregation of Ni to the Σ27 (115)[1-10] symmetric tilt boundary of Cu (fcc)", "series": ["Guests at the Σ27 (115)[1-10] symmetric tilt boundary of Cu (fcc), in which the guest changes", "Ni at the grain boundaries of Cu (fcc), in which the boundary changes", "Ni at the Σ27 (115)[1-10] symmetric tilt boundary of fcc metals, in which the host changes"], "method": "Plane-wave PAW r²SCAN, at a cutoff of 480 eV, with no spin–orbit coupling, zero-point energy or entropy. The periodic cell has 216 sites and one guest for every 1.00 nm² of the boundary, 7.6 Å from its images. Its size is fixed, and its second boundary, whose atoms are held, is 12.5 Å away. The learned potential PET-MAD proposed forms at the boundary from 25 starts. r²SCAN relaxed 10 of those forms, mostly the likeliest to be lowest. The perfect crystal, in a cell of 108 sites, was searched likewise. The starts had the guest both on sites and in holes, and an atom that it replaces goes to the perfect crystal. A guest beside a vacancy wasn't tried, and a large one may lie lower there. Relaxations ran to 0.015 eV/Å, looser than the program's default, on 3 k-points with a Gaussian smearing of 0.25 eV. Each energy is a single point on 24 k-points, at a smearing of 0.15 eV, with a search for lower electronic states, extrapolated to no smearing. In those the program solves a few k-points and interpolates to the rest, which isn't its default, and the search's trials take a coarser mesh. The other cells' meshes are about as dense. The other methods are such single points on r²SCAN's lowest structures, scaled to their own volume of Cu: PBEsol (360 eV, lengths × 0.9964) and RPBE (360 eV, lengths × 1.0269). Neighbours are an element's atoms up to 1.25 times as far as its nearest. A segregation energy is a form's energy less that of the guest's lowest form in the perfect crystal, so a negative one means that the boundary binds it. Whether the guest would dissolve or precipitate isn't tested.", "known_errors": "In our tests on 14 cases in metals, twice the area moved the lowest segregation energy by 0.04 eV on average (6% of the mean size, and at most 0.20 eV), and the change in the work of separation by 0.05 eV on average (5% of the mean size, and at most 0.39 eV). Harder searches on other potentials found a form over 0.05 eV lower, in the bulk or at the boundary, in none of 40 random cases, and on the faces in 1 of 40.", "lab_check": "This sort missed its lab check, of segregation energies in metals. Differences between guests' enthalpies in one metal were off by 0.43 eV, or 139% of their measured size. The median of three of our higher-energy boundaries stood for a polycrystal. Ours is the lowest site's energy at 0 K, while a measurement is made hot, and averages over many sites.", "clean_boundary": {"method": "r²SCAN", "crystal": "fcc", "sigma": 27, "disorientation_deg": 31.59, "energy_J_m2": 0.767, "excess_volume_A": 0.1, "work_of_separation_J_m2": 3.08, "roomiest_hole_radius_A": 1.9, "roomiest_hole_radius_in_the_bulk_A": 1.79, "repeat_in_coincidence_cells": 2, "found_by": "A search of 4,129 trials on interatomic potentials, ranked by the learned PET-MAD, varied the grains' slide, the boundary's number of atoms and its repeat, at the crystal's composition. r²SCAN relaxed the lowest candidates, and this is the lowest of those that ended soundly, or the simplest that ties with it. Another form lies within 3% of its energy."}, "in_the_perfect_crystal": [{"form": "in place of Cu", "r²SCAN": {"site_without_the_guest": {"neighbours": "12 Cu at a mean 2.53 Å", "Voronoi_volume_A3": 11.4}, "guest_to_neighbours_A": {"Cu": [2.51, 2.51, 2.52, 2.52, 2.52, 2.52, 2.52, 2.52, 2.52, 2.52, 2.52, 2.52]}, "guest_Voronoi_volume_A3": 11.3, "largest_move_of_the_host_A": 0.01, "guest_Bader_charge_e": -0.08}}], "at_the_boundary": [{"form": "in place of Cu, 2.3 Å from the plane (the tightest site)", "such_places_per_nm2": 6.02, "r²SCAN": {"site_without_the_guest": {"neighbours": "12 Cu at a mean 2.50 Å", "Voronoi_volume_A3": 11.0}, "guest_to_neighbours_A": {"Cu": [2.42, 2.42, 2.45, 2.46, 2.46, 2.47, 2.49, 2.5, 2.51, 2.52, 2.52, 2.62]}, "guest_Voronoi_volume_A3": 10.8, "largest_move_of_the_host_A": 0.04, "guest_Bader_charge_e": -0.1, "segregation_energy_eV": -0.03}}, {"form": "in place of Cu, 0.7 Å from the plane", "such_places_per_nm2": 6.02, "r²SCAN": {"site_without_the_guest": {"neighbours": "12 Cu at a mean 2.53 Å", "Voronoi_volume_A3": 11.3}, "guest_to_neighbours_A": {"Cu": [2.4, 2.41, 2.42, 2.42, 2.51, 2.52, 2.52, 2.52, 2.55, 2.56, 2.56, 2.85]}, "guest_Voronoi_volume_A3": 11.1, "largest_move_of_the_host_A": 0.04, "guest_Bader_charge_e": -0.1, "segregation_energy_eV": 0.01}}, {"form": "in place of Cu, 3.1 Å from the plane", "such_places_per_nm2": 6.02, "r²SCAN": {"site_without_the_guest": {"neighbours": "11 Cu at a mean 2.49 Å", "Voronoi_volume_A3": 11.5}, "guest_to_neighbours_A": {"Cu": [2.39, 2.46, 2.46, 2.47, 2.48, 2.48, 2.48, 2.5, 2.5, 2.52, 2.52]}, "guest_Voronoi_volume_A3": 11.3, "largest_move_of_the_host_A": 0.05, "guest_Bader_charge_e": -0.08, "segregation_energy_eV": 0.02}}, {"form": "in place of Cu, 1.4 Å from the plane", "such_places_per_nm2": 6.02, "r²SCAN": {"site_without_the_guest": {"neighbours": "11 Cu at a mean 2.49 Å", "Voronoi_volume_A3": 11.5}, "guest_to_neighbours_A": {"Cu": [2.45, 2.46, 2.46, 2.46, 2.47, 2.47, 2.47, 2.47, 2.5, 2.52, 2.52]}, "guest_Voronoi_volume_A3": 11.3, "largest_move_of_the_host_A": 0.03, "guest_Bader_charge_e": -0.08, "segregation_energy_eV": 0.02}}, {"form": "in place of Cu, 0.3 Å from the plane", "such_places_per_nm2": 6.02, "r²SCAN": {"site_without_the_guest": {"neighbours": "12 Cu at a mean 2.55 Å", "Voronoi_volume_A3": 11.5}, "guest_to_neighbours_A": {"Cu": [2.44, 2.44, 2.48, 2.48, 2.51, 2.51, 2.51, 2.51, 2.52, 2.52, 2.61, 2.86]}, "guest_Voronoi_volume_A3": 11.4, "largest_move_of_the_host_A": 0.03, "guest_Bader_charge_e": -0.09, "segregation_energy_eV": 0.03}}, {"form": "in place of Cu, 2.6 Å from the plane", "such_places_per_nm2": 6.02, "r²SCAN": {"site_without_the_guest": {"neighbours": "12 Cu at a mean 2.54 Å", "Voronoi_volume_A3": 11.5}, "guest_to_neighbours_A": {"Cu": [2.49, 2.49, 2.49, 2.49, 2.5, 2.52, 2.52, 2.54, 2.54, 2.54, 2.54, 2.61]}, "guest_Voronoi_volume_A3": 11.3, "largest_move_of_the_host_A": 0.04, "guest_Bader_charge_e": -0.09, "segregation_energy_eV": 0.03}}, {"form": "in place of Cu, 3.0 Å from the plane (the roomiest site)", "such_places_per_nm2": 6.02, "r²SCAN": {"site_without_the_guest": {"neighbours": "13 Cu at a mean 2.64 Å", "Voronoi_volume_A3": 12.6}, "guest_to_neighbours_A": {"Cu": [2.52, 2.52, 2.56, 2.56, 2.6, 2.61, 2.62, 2.62, 2.62, 2.63, 2.63, 2.72, 2.89]}, "guest_Voronoi_volume_A3": 12.3, "largest_move_of_the_host_A": 0.06, "guest_Bader_charge_e": -0.04, "segregation_energy_eV": 0.11}}], "lowest_form": {"segregation_energy_eV": {"r²SCAN": -0.03, "PBEsol": -0.02, "RPBE": -0.03}, "agreement": "In r²SCAN, PBEsol and RPBE the value is within 0.05 eV of zero."}, "cohesion": {"method": "The cell is parted at the weakest cut that was found for the clean boundary (others may be as weak) by 13 Å of vacuum, with a dipole correction, and relaxed. The change in the work of separation is the guest's energy on the faces less that in its lowest form at the boundary (Rice and Wang's measure), so a positive one strengthens it and a negative one embrittles it. This is ideal brittle parting, with no plasticity, and it matters only as far as the guest gathers there. r²SCAN relaxed 4 of the potential's forms on the faces.", "lab_check": "This sort passed its lab check, of the sign of a guest's effect on cohesion in metals. Most of those measurements are loose, and the size of the change is unchecked.", "with_the_guest_in_its_lowest_form_on_or_just_under_either_face": {"form": "in place of Cu, 1.9 Å beneath the outermost plane of a face", "r²SCAN": {"site_without_the_guest": {"neighbours": "12 Cu at a mean 2.52 Å", "Voronoi_volume_A3": 11.3}, "guest_to_neighbours_A": {"Cu": [2.38, 2.38, 2.51, 2.51, 2.51, 2.52, 2.52, 2.52, 2.52, 2.53, 2.53, 2.7]}, "guest_Voronoi_volume_A3": 11.1, "largest_move_of_the_host_A": 0.04, "guest_Bader_charge_e": -0.07, "change_in_work_function_eV": 0.0, "segregation_energy_eV": 0.0}, "change_in_work_of_separation_eV_per_guest": {"r²SCAN": 0.03, "PBEsol": 0.03, "RPBE": 0.02}, "at_this_coverage": {"r²SCAN": {"J_m2": 0.0, "percent_of_the_clean_work": 0.2}}, "agreement": "In r²SCAN, PBEsol and RPBE the value is within 0.05 eV of zero."}, "with_the_guest_left_where_that_cut_finds_it": "That cut misses the guest, which stays 1.8 Å under a face."}, "structure": {"about": "The lowest form at the boundary, relaxed in r²SCAN, in Å, from the guest outwards. The boundary is normal to z.", "cell": [[7.585, 0.0, 0.0], [0.0, 13.138, 0.0], [0.0, 0.0, 24.966]], "atoms": "Ni 0.00 0.00 0.00; Cu -1.25 -1.35 1.56; Cu 1.26 -1.35 1.56; Cu -1.25 1.45 -1.52; Cu 1.26 1.45 -1.52; Cu -1.25 1.93 0.89; Cu 1.26 1.93 0.89; Cu -1.25 -0.95 -1.94; Cu 1.27 -0.95 -1.94; Cu 0.01 -2.48 -0.35; Cu -2.52 0.00 0.00; Cu 2.52 0.00 0.00; Cu 0.01 0.59 2.56; Cu -2.52 -2.50 -0.35; Cu 2.54 -2.50 -0.35; Cu 0.01 0.69 -3.53; Cu -2.52 0.60 2.57; Cu 2.54 0.60 2.57; Cu -1.26 3.75 -0.80; Cu 1.27 3.75 -0.80; Cu 0.00 -2.54 3.24; Cu 0.01 3.10 -2.88; Cu 0.01 4.01 1.33; Cu -1.25 -3.39 -2.31; Cu 1.28 -3.39 -2.31; Cu -1.25 -3.91 1.28; Cu 0.02 -1.70 -3.95; Cu 1.27 -3.91 1.28; Cu -3.79 -1.35 1.56; Cu -3.79 1.46 -1.53; Cu -3.79 1.93 0.89; Cu -3.78 -0.95 -1.95; Cu -2.52 0.69 -3.53; Cu 2.54 0.69 -3.53; Cu -1.25 2.66 3.29; Cu 1.28 2.65 3.29; Cu -1.25 -0.54 4.33; Cu 1.27 -0.54 4.33; Cu -2.52 -2.54 3.24; Cu 2.53 -2.54 3.24; Cu -2.52 4.01 1.34; Cu -2.52 3.10 -2.87; Cu 2.53 4.01 1.34; Cu 2.54 3.10 -2.88; Cu -2.51 -1.70 -3.95; Cu 2.54 -1.70 -3.95; Cu 0.01 -5.09 -0.71; Cu -3.79 3.75 -0.80; Cu 0.02 1.49 5.29; Cu -3.78 -3.39 -2.31; Cu -3.78 -3.91 1.28; Cu -1.25 2.35 -4.96; Cu 1.28 2.35 -4.96; Cu -3.78 2.66 3.29; Cu -2.51 -5.09 -0.72; Cu -1.24 -0.01 -5.59; Cu 2.54 -5.09 -0.72; Cu 1.28 -0.01 -5.59; Cu -3.78 -0.55 4.33; Cu 0.01 5.58 -1.88; Cu 0.02 -4.08 -4.38; Cu -1.26 -4.62 3.68; Cu 1.27 -4.62 3.68; Cu -2.51 1.49 5.30; Cu 2.54 1.49 5.30; Cu -1.25 6.00 0.26; Cu 1.27 6.00 0.26; Cu -1.26 5.21 3.00; Cu 1.27 5.21 3.00; Cu -1.26 -2.81 5.37; Cu 1.27 -2.80 5.37; Cu 0.01 -5.97 2.00; Cu 0.01 4.08 4.92; Cu -1.25 4.87 -3.95; Cu 1.28 4.87 -3.95; Cu -2.52 5.58 -1.88; Cu 2.54 5.59 -1.88; Cu -2.51 -4.08 -4.38; Cu 2.55 -4.08 -4.38; Cu 0.01 -0.98 6.46; Cu -1.24 -2.45 -5.96; Cu 1.29 -2.45 -5.96; Cu -1.25 -5.75 -2.95; Cu 1.28 -5.75 -2.95; Cu -3.78 2.35 -4.96; Cu -3.77 -0.01 -5.59; Cu -2.52 -5.97 2.00; Cu 2.54 -5.97 2.00; Cu -2.52 4.08 4.92; Cu 2.54 4.08 4.92; Cu -2.52 -0.98 6.46; Cu -3.78 -4.62 3.68; Cu 2.54 -0.98 6.46; Cu -3.78 6.01 0.26; Cu -3.79 5.21 3.00; Cu -3.79 -2.81 5.37; Cu 0.02 4.15 -6.02; Cu -3.78 4.87 -3.95; Cu 0.02 1.69 -7.19; Cu -3.77 -2.45 -5.96; Cu -3.77 -5.75 -2.95; Cu 0.02 -0.90 -7.56; Cu -1.24 0.83 7.52; Cu 1.28 0.83 7.52; Cu -1.25 3.19 6.89; Cu 1.28 3.19 6.89; Cu -2.51 4.15 -6.02; Cu 2.55 4.15 -6.02; Cu -2.51 1.69 -7.19; Cu 2.55 1.69 -7.19; Cu 0.00 -6.56 4.57; Cu -2.50 -0.90 -7.56; Cu 2.55 -0.90 -7.56; Cu 1.26 -5.10 6.10; Cu -1.27 -5.10 6.10; Cu -1.24 -4.86 -6.38; Cu 1.29 -4.86 -6.38; Cu 0.01 -3.46 7.45; Cu 0.02 -6.50 -5.03; Cu -2.53 -6.56 4.57; Cu 2.53 -6.56 4.57; Cu -3.77 0.83 7.52; Cu -3.77 3.19 6.89; Cu -2.50 -6.50 -5.03; Cu -2.52 -3.46 7.45; Cu 2.54 -3.46 7.45; Cu 2.55 -6.50 -5.03; Cu 0.03 -3.39 -7.91; Cu -1.25 5.63 6.52; Cu 1.27 5.63 6.52; Cu -1.25 -1.70 8.53; Cu 1.28 -1.70 8.53; Cu 3.79 -5.10 6.10; Cu -3.76 -4.86 -6.38; Cu -2.50 -3.40 -7.91; Cu 2.56 -3.40 -7.91; Cu -1.24 3.73 -8.16; Cu 1.29 3.73 -8.16; Cu -1.24 0.51 -9.19; Cu 0.03 2.49 8.95; Cu 1.29 0.51 -9.19; Cu -1.24 5.99 -7.11; Cu 1.29 5.99 -7.11; Cu -3.78 5.63 6.52; Cu -3.78 -1.70 8.53; Cu 0.03 0.07 9.60; Cu -2.50 2.49 8.95; Cu 2.55 2.49 8.95; Cu -3.77 3.73 -8.16; Cu -1.24 -2.04 -9.48; Cu 1.29 -2.04 -9.48; Cu 0.02 4.88 8.53; Cu -2.50 0.07 9.60; Cu 2.55 0.07 9.60; Cu -3.77 0.51 -9.19; Cu 0.01 -5.88 8.10; Cu -3.77 5.99 -7.11; Cu -2.51 4.88 8.53; Cu 2.55 4.88 8.53; Cu 0.03 2.57 -9.91; Cu -2.52 -5.88 8.10; Cu 2.54 -5.88 8.10; Cu -1.24 -5.33 -8.80; Cu 1.29 -5.33 -8.80; Cu -3.77 -2.04 -9.48; Cu -1.25 -4.22 9.53; Cu 1.28 -4.22 9.53; Cu -2.50 2.57 -9.91; Cu 2.55 2.57 -9.91; Cu 0.02 -2.41 10.60; Cu 0.03 5.73 -9.24; Cu -3.77 -5.33 -8.80; Cu -3.78 -4.22 9.53; Cu -1.23 1.71 10.95; Cu -2.51 -2.41 10.60; Cu -2.50 5.73 -9.24; Cu 1.30 1.71 10.95; Cu 2.55 -2.41 10.60; Cu 2.55 5.73 -9.24; Cu 0.03 -0.84 -11.15; Cu 0.03 -4.00 -10.48; Cu -1.24 4.12 10.53; Cu 1.29 4.12 10.53; Cu -2.50 -0.84 -11.15; Cu 2.55 -0.84 -11.15; Cu -2.50 -4.00 -10.48; Cu 2.55 -4.00 -10.48; Cu -3.76 1.71 10.95; Cu -1.24 1.24 -11.59; Cu 1.29 1.24 -11.59; Cu -1.24 -0.58 11.68; Cu 1.29 -0.58 11.68; Cu -1.24 4.53 -10.91; Cu 1.29 4.53 -10.91; Cu -3.77 4.13 10.53; Cu -1.25 6.56 10.16; Cu 1.28 6.56 10.16; Cu -3.77 1.24 -11.59; Cu -3.77 -0.58 11.68; Cu -3.77 4.53 -10.91; Cu -1.24 -2.84 -12.23; Cu 1.29 -2.84 -12.23; Cu -3.78 6.56 10.16; Cu 0.02 -4.88 11.76; Cu -1.24 -6.06 -11.20; Cu 1.29 -6.06 -11.20; Cu 0.03 3.17 12.48; Cu -2.51 -4.88 11.76; Cu 2.55 -4.88 11.76; Cu -3.77 -2.84 -12.23; Cu -2.50 3.17 12.48; Cu 2.56 3.17 12.48; Cu -3.77 -6.06 -11.20; Cu 0.02 5.67 12.13; Cu -2.50 5.67 12.13; Cu 2.55 5.67 12.13"}, "run_times": ["relaxations with the learned potential PET-MAD, which propose the guest's sites, 3 runs (108 to 216 atoms): 90 to 380 s each on 16 vCPUs (AMD EPYC, Intel Xeon).", "r²SCAN relaxation, 4 runs (108 to 109 atoms): 104 to 298 s each on 8 vCPUs (AMD EPYC).", "r²SCAN single point, with a search for lower electronic states, in the DFT code, 3 runs (108 to 216 atoms): 27 to 92 s each on one H200.", "PBEsol stresses of the perfect crystal, for its lattice, in the DFT code (1 atoms): 4 s on 16 vCPUs (AMD EPYC).", "PBEsol single point, with a search for lower electronic states, in the DFT code, 2 runs (108 atoms): 322 to 393 s each on 8 vCPUs (AMD EPYC).", "RPBE stresses of the perfect crystal, for its lattice, in the DFT code (1 atoms): 5 s on 16 vCPUs (AMD EPYC).", "RPBE single point, with a search for lower electronic states, in the DFT code, 2 runs (108 atoms): 355 to 446 s each on 8 vCPUs (AMD EPYC).", "r²SCAN relaxation, 11 runs (216 atoms): 125 to 817 s each on 16 vCPUs (AMD EPYC, Intel Xeon).", "r²SCAN relaxation, 6 runs (216 atoms): 14 to 29 s each on one H100.", "r²SCAN single point, with a search for lower electronic states, in the DFT code (216 atoms): 624 s on 32 vCPUs (AMD EPYC).", "r²SCAN single point, with a search for lower electronic states, in the DFT code, 10 runs (216 atoms): 55 to 80 s each on one H100.", "PBEsol single point, with a search for lower electronic states, in the DFT code, 3 runs (216 atoms): 36 to 41 s each on one H100.", "PBEsol single point, with a search for lower electronic states, in the DFT code, 2 runs (216 atoms): 24 to 33 s each on one H200.", "RPBE single point, with a search for lower electronic states, in the DFT code, 3 runs (216 atoms): 37 to 47 s each on one H100.", "RPBE single point, with a search for lower electronic states, in the DFT code, 2 runs (216 atoms): 25 to 34 s each on one H200.", "r²SCAN relaxation (216 atoms): 20 s on one H200."]}